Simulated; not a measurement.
{"property": "nucleation of a metal on a surface: a small cluster, flat against heaped", "metal": "Al", "atoms": 5, "substrate": "bare Si(100), with buckled dimers (p(2×2))", "series": ["Al clusters on bare Si(100), with buckled dimers (p(2×2)), by the number of atoms", "Clusters of 5 atoms on bare Si(100), with buckled dimers (p(2×2)), by the metal", "Clusters of 5 Al atoms, by the substrate"], "slab": "The slab was cut from the bulk crystal, with 7 atomic layers and an H-capped back. The lowest 2 layers and their H are held. Its cell has 72 atoms. The p(2×2) buckling stands in for the real face's closely related c(4×2).", "method": "Plane-wave PAW DFT, with a dipole correction, a 2×2 k-mesh shifted off Γ and 0.03 eV of Gaussian smearing, from which the energies are extrapolated to none. r²SCAN+rVV10 (cutoff 510 eV) chose the structures. PBEsol (510 eV) and rev-vdW-DF2 (510 eV) relaxed those again wherever they give a value, with no wider search. All are on r²SCAN+rVV10's lattice. In the DFT code each final energy had a search for lower electronic states with collinear spins, which doesn't try every magnetic order. There is no spin–orbit, zero-point or thermal term, and no vibrations were calculated. The free atom is in each method's lowest state, which needn't be the real atom's.", "search": "The learned potentials PET-MAD-S v1.6.0 and PET-OMat-S v1.0.0 (with D3) and a third one relaxed 490 random, grown and altered starts, and any that split or came within 4.3 Å of its periodic image was dropped. r²SCAN+rVV10 at 450 eV on a 1×1 k-mesh shifted off Γ began to relax 22 of their low structures, and went on with 4, of which 2 had the full settings. A potential also chose some of the relaxations' steps, but every structure here ends on DFT's own forces (at most 0.06 eV/Å, or 0.08 in the other relaxed methods). PBEsol's values for the flat cluster of 3 are from another structure, which another search had chosen, and which is 0.05 eV lower in that method. rev-vdW-DF2's values for the flat cluster of 3 are from another structure, which another search had chosen, and which is 0.05 eV lower in that method. In rev-vdW-DF2 the lone adatom is a lower one, at another site or spin than the one that is printed, from a separate search for its diffusion in the same cell. The clusters had no such search, so that is left out of the agreement on the binding's sign.", "definitions": "A cluster is heaped if an atom sits on top of others, or stands over 1.2 Å above one and clearly further from the slab, so an upright one counts. Any other is called flat, and can be tilted, puckered or even three-dimensional. Either may be a saddle. One under which a bond of the slab has parted counts apart, as reacted. Reactions, alloying and defects weren't searched for. But for their difference, the energies are of the lower of flat and heaped, and a positive binding is a gain.", "known_errors": "This method missed our own marks against measurements. In r²SCAN+rVV10, dimers' binding on metals had a median error of 47% (0.09 eV; always guessing the measured median gives 34%), too strong in 6 of 14, with the right sign in 10 of 11 changes over 0.1 eV. Lone atoms' binding, nearly all on metals, had a median error of 26% (0.53 eV; always guessing the measured median gives 15%), too strong in 21 of 26, with the right sign in 48 of 62 changes over 0.1 eV. Whether the flat cluster of six is the lower gave the observed wetting in 50 of 59 pairs, and wrongly said 'wets' in 9 and 'does not wet' in 0, while guessing that metals alone are wetted gets 50. No nitride, silica or passivated face was among these. A search of twice the effort from another seed, on 25 random pairs of this sort, ended over 0.1 eV lower for 8 of 129 structures and as much higher for 1 (by at most 1.2 eV, or 11% of that one's binding against free atoms). It found 6 forms that the first hadn't, and missed 3. With a denser mesh (and a metal one layer thicker) or a wider sheet, the binding per atom of 12 clusters of four against free atoms moved by at most 0.09 eV (2%). Heaped less flat moved by at most 0.11 eV (10% of its mean size), but for one case whose new search missed the lowest heap, by 2.0 eV.", "doubts": ["Some of these results are doubtful; see the notes after them."], "note": "Its flat form's atoms differ in height by 1.0 Å, so that form isn't a level layer.", "energies_eV": {"heaped less flat, for the whole cluster (positive if flat is lower)": {"r²SCAN+rVV10": 1.73, "PBEsol": 1.72, "rev-vdW-DF2": 1.78}, "binding per atom, against lone adatoms": {"r²SCAN+rVV10": 0.61, "PBEsol": 0.48, "rev-vdW-DF2": 0.52}, "binding of the last atom, against a lone adatom": {"r²SCAN+rVV10": 0.91, "PBEsol": 0.5, "rev-vdW-DF2": 0.72}, "energy per atom over the bulk metal": {"r²SCAN+rVV10": -0.15, "PBEsol": -0.03, "rev-vdW-DF2": -0.17}, "binding per atom, against free atoms": {"r²SCAN+rVV10": 3.89, "PBEsol": 3.84, "rev-vdW-DF2": 3.51}, "binding against two clusters, of 3 and 2 atoms": {"r²SCAN+rVV10": -0.14, "PBEsol": 0.18, "rev-vdW-DF2": 0.18}}, "agreement_on_the_sign": {"heaped less flat, for the whole cluster (positive if flat is lower)": "all 3 methods agree", "binding per atom, against lone adatoms": "all 2 methods agree"}, "structures_in_r²SCAN+rVV10": {"surface_cell_ang": [[10.87, 0.0], [0.0, 10.87]], "flat": {"shape": "planar", "raised_atoms": 0, "distances_between_neighbours_ang": [2.73, 2.73, 2.77, 2.78], "each_atom's_nearest_in_the_slab_ang": ["Si 2.64, Si 2.64", "Si 2.48, Si 2.60, Si 2.72", "Si 2.49, Si 2.51, Si 2.70", "Si 2.49, Si 2.51, Si 2.70", "Si 2.48, Si 2.60, Si 2.72"], "heights_over_the_clean_slab's_highest_atom_but_H_ang": [1.94, 1.04, 0.9, 0.9, 1.04], "largest_move_of_a_slab_atom_but_H_ang": 0.68, "atoms'_Hirshfeld_moments_muB": [0.5, 0.1, 0.0, 0.0, 0.1], "moment_of_the_cell_muB": 1.0, "highest_filled_and_lowest_empty_level_on_the_mesh_from_the_vacuum_eV": [-4.36, -3.63], "binding_within_the_cluster_lifted_off_and_frozen_eV": 6.33, "binding_of_that_frozen_cluster_to_the_slab_eV": 13.1, "distance_to_its_periodic_image_ang": 5.3, "atoms_from_its_middle_ang": ["Al -0.66 -0.67 0.77", "Al -1.45 1.84 -0.12", "Al -3.44 3.71 -0.26", "Al 3.71 -3.44 -0.26", "Al 1.84 -1.45 -0.12"], "nearest_slab_atoms_ang": ["Si 2.34 0.65 -1.35", "Si 0.65 2.34 -1.35", "Si 3.45 -5.67 -1.34", "Si -5.67 3.45 -1.34", "Si -3.15 5.97 -1.30", "Si 5.97 -3.15 -1.30", "Si -2.00 -0.31 -1.48", "Si -0.31 -2.00 -1.48", "Si -4.01 4.33 -2.83", "Si 4.33 -4.00 -2.83", "Si -1.08 1.48 -2.79", "Si 1.48 -1.08 -2.79"]}, "heaped": {"shape": "three-dimensional", "raised_atoms": 1, "distances_between_neighbours_ang": [2.52, 2.54, 2.7, 2.78, 2.8, 2.87, 2.91], "each_atom's_nearest_in_the_slab_ang": ["Si 2.44, Si 2.63", "Si 2.61, Si 2.61, Si 2.78", "Si 2.45, Si 2.62", "Si 2.49, Si 2.49, Si 2.68", "Si 4.36"], "heights_over_the_clean_slab's_highest_atom_but_H_ang": [1.87, 1.07, 1.86, 0.84, 3.59], "largest_move_of_a_slab_atom_but_H_ang": 0.66, "bader_charge_e": 3.45, "atoms'_Hirshfeld_moments_muB": [0.1, 0.1, 0.1, 0.0, 0.2], "moment_of_the_cell_muB": 1.0, "highest_filled_and_lowest_empty_level_on_the_mesh_from_the_vacuum_eV": [-4.69, -4.2], "binding_within_the_cluster_lifted_off_and_frozen_eV": 7.92, "binding_of_that_frozen_cluster_to_the_slab_eV": 9.79, "distance_to_its_periodic_image_ang": 6.9, "atoms_from_its_middle_ang": ["Al -2.23 0.26 0.02", "Al 0.47 -0.46 -0.77", "Al -0.23 2.21 0.02", "Al 2.37 -2.36 -1.01", "Al -0.39 0.36 1.74"], "nearest_slab_atoms_ang": ["Si -3.39 0.68 -2.09", "Si -0.65 3.40 -2.08", "Si 2.07 -4.61 -2.04", "Si 4.62 -2.05 -2.04", "Si 1.05 1.65 -2.20", "Si -1.64 -1.02 -2.20", "Si 2.99 -2.97 -3.54", "Si 0.11 -0.10 -3.50"]}}, "lone_adatom": {"binding_against_the_free_atom_eV": {"r²SCAN+rVV10": 3.28, "PBEsol": 3.36, "rev-vdW-DF2": 3.0}, "in_r²SCAN+rVV10": {"each_atom's_nearest_in_the_slab_ang": ["Si 2.47, Si 2.47, Si 2.78"], "heights_over_the_clean_slab's_highest_atom_but_H_ang": [1.08], "largest_move_of_a_slab_atom_but_H_ang": 0.45, "bader_charge_e": 1.1, "atoms'_Hirshfeld_moments_muB": [0.0], "moment_of_the_cell_muB": 1.0, "highest_filled_and_lowest_empty_level_on_the_mesh_from_the_vacuum_eV": [-4.85, -4.38]}}, "free_atom's_unpaired_electrons": {"r²SCAN+rVV10": 1.0, "PBEsol": 1.0, "rev-vdW-DF2": 1.0, "HSE06+D3(BJ)": 1.0}, "bulk_metal_cohesive_energy_eV": {"r²SCAN+rVV10": 3.74, "PBEsol": 3.81, "rev-vdW-DF2": 3.35}, "clean_slab_in_r²SCAN+rVV10": {"band_edges_from_the_vacuum_on_a_2x2_mesh_through_Gamma_eV": [-5.36, -4.98]}, "other_runs": "Those of the lone adatom, the clean slab and the other references are in this pair's record of two atoms, and each smaller cluster's in its own.", "notes_on_the_results": {"doubts": ["The program questioned the state or energy of the lone adatom in HSE06+D3(BJ) (dispersion_reference_change) and the clean slab in HSE06+D3(BJ) (dispersion_reference_change)."]}, "run_times": ["relaxations with a learned potential, and not DFT, 5 runs (77 atoms): 1 to 25 s each on one shared H100.", "search for a cluster's structures on the learned potential PET-MAD-S v1.6.0 (77 atoms): 406 s on 8 vCPUs (Intel Xeon).", "search for a cluster's structures on the learned potential PET-OMat-S v1.0.0 (77 atoms): 318 s on 8 vCPUs (Intel Xeon).", "r²SCAN+rVV10 points of a first look at a cluster, in the DFT code, 14 runs (77 atoms): 61 to 196 s each on 8 vCPUs (AMD EPYC, AMD EPYC 9755, Intel Xeon).", "r²SCAN+rVV10 points of a first look at a cluster (first steps chosen on PET-MAD-S v1.6.0, corrected to them), in the DFT code, 4 runs (77 atoms): 76 to 184 s each on 8 vCPUs (AMD EPYC, Intel Xeon).", "r²SCAN+rVV10 points of a first look at a cluster (first steps chosen on PET-OMat-S v1.0.0, corrected to them), in the DFT code, 4 runs (77 atoms): 99 to 162 s each on 8 vCPUs (AMD EPYC, AMD EPYC 9755, Intel Xeon).", "r²SCAN+rVV10 points that relax a cluster, in the DFT code (77 atoms): 105 s on 8 vCPUs (AMD EPYC 9755).", "r²SCAN+rVV10 points that relax a cluster (first steps chosen on PET-OMat-S v1.0.0, corrected to them), in the DFT code, 2 runs (77 atoms): 36 to 233 s each on 8 vCPUs (AMD EPYC, AMD EPYC 9755).", "r²SCAN+rVV10 points that relax a cluster (first steps chosen on PET-MAD-S v1.6.0, corrected to them), in the DFT code (77 atoms): 103 s on 8 vCPUs (AMD EPYC).", "r²SCAN+rVV10 points that relax a cluster, with the search for lower states, in the DFT code (77 atoms): 168 s on 16 vCPUs (AMD EPYC).", "r²SCAN+rVV10 points that relax a cluster, with the search for lower states (first steps chosen on PET-OMat-S v1.0.0, corrected to them), in the DFT code (77 atoms): 309 s on 16 vCPUs (Intel Xeon 6975P-C).", "PBEsol points that relax a cluster, with the search for lower states, in the DFT code (77 atoms): 81 s on 16 vCPUs (AMD EPYC).", "rev-vdW-DF2 points that relax a cluster, with the search for lower states, in the DFT code (77 atoms): 293 s on 16 vCPUs (Intel Xeon).", "r²SCAN+rVV10 single points of a cluster lifted off its slab, with the search for lower states, in the DFT code, 2 runs (5 atoms): 503 to 554 s each on 8 vCPUs (AMD EPYC 9755).", "PBEsol points that relax a cluster, with the search for lower states (first steps chosen on PET-OMat-S v1.0.0, corrected to them), in the DFT code (77 atoms): 311 s on 16 vCPUs (Intel Xeon).", "rev-vdW-DF2 points that relax a cluster, with the search for lower states (first steps chosen on PET-OMat-S v1.0.0, corrected to them), in the DFT code (77 atoms): 211 s on 16 vCPUs (AMD EPYC)."]}